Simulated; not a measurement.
{"subject": "Segregation of O to the Σ9 (221)[1-10] symmetric tilt boundary of Mo (bcc)", "series": ["Guests at the Σ9 (221)[1-10] symmetric tilt boundary of Mo (bcc), in which the guest changes", "O at the grain boundaries of Mo (bcc), in which the boundary changes", "O at the Σ9 (221)[1-10] symmetric tilt boundary of bcc metals, in which the host changes"], "method": "Plane-wave PAW r²SCAN, at a cutoff of 540 eV, with no spin–orbit coupling, zero-point energy or entropy. The periodic cell has 144 sites and one guest for every 0.89 nm² of the boundary, 9.5 Å from its images. Its size is fixed, and its second boundary, whose atoms are held, is 12.9 Å away. The learned potential PET-MAD proposed forms at the boundary from 177 starts. r²SCAN relaxed 18 of those forms, mostly the likeliest to be lowest. The perfect crystal, in a cell of 128 sites, was searched likewise. The starts had the guest both on sites and in holes, and an atom that it replaces goes to the perfect crystal. A guest beside a vacancy wasn't tried, and a large one may lie lower there. Relaxations ran to 0.015 eV/Å, looser than the program's default, on 4 k-points with a Gaussian smearing of 0.25 eV. Each energy is a single point on 26 k-points, at a smearing of 0.15 eV, with a search for lower electronic states, extrapolated to no smearing. In those the program solves a few k-points and interpolates to the rest, which isn't its default, and the search's trials take a coarser mesh. The other cells' meshes are about as dense. The other methods are such single points on r²SCAN's lowest structures, scaled to their own volume of Mo: PBEsol (510 eV, lengths × 0.9932) and RPBE (510 eV, lengths × 1.008). Neighbours are an element's atoms up to 1.25 times as far as its nearest. A segregation energy is a form's energy less that of the guest's lowest form in the perfect crystal, so a negative one means that the boundary binds it. Whether the guest would dissolve or precipitate isn't tested.", "known_errors": "In our tests on 14 cases in metals, twice the area moved the lowest segregation energy by 0.04 eV on average (6% of the mean size, and at most 0.20 eV), and the change in the work of separation by 0.05 eV on average (5% of the mean size, and at most 0.39 eV). Harder searches on other potentials found a form over 0.05 eV lower, in the bulk or at the boundary, in none of 40 random cases, and on the faces in 1 of 40.", "lab_check": "This sort missed its lab check, of segregation energies in metals. Differences between guests' enthalpies in one metal were off by 0.43 eV, or 139% of their measured size. The median of three of our higher-energy boundaries stood for a polycrystal. Ours is the lowest site's energy at 0 K, while a measurement is made hot, and averages over many sites.", "clean_boundary": {"method": "r²SCAN", "crystal": "bcc", "sigma": 9, "disorientation_deg": 38.94, "energy_J_m2": 2.258, "excess_volume_A": 0.25, "work_of_separation_J_m2": 4.32, "roomiest_hole_radius_A": 2.11, "roomiest_hole_radius_in_the_bulk_A": 1.76, "repeat_in_coincidence_cells": 1, "found_by": "A search of 2,427 trials on interatomic potentials, ranked by the learned PET-MAD, varied the grains' slide, the boundary's number of atoms and its repeat, at the crystal's composition. r²SCAN relaxed the lowest candidates, and this is the lowest of those that ended soundly, or the simplest that ties with it. Another form lies within 3% of its energy."}, "in_the_perfect_crystal": [{"form": "interstitial", "r²SCAN": {"nearest_site_of_the_clean_cell_A": 1.74, "guest_to_neighbours_A": {"Mo": [1.95, 1.96, 1.96, 1.96]}, "guest_Voronoi_volume_A3": 10.2, "largest_move_of_the_host_A": 0.21, "guest_Bader_charge_e": -1.24}}, {"form": "in place of Mo", "r²SCAN": {"site_without_the_guest": {"neighbours": "14 Mo at a mean 2.91 Å", "Voronoi_volume_A3": 15.6}, "guest_off_that_site_A": 1.3, "guest_to_neighbours_A": {"Mo": [2.03, 2.18, 2.18, 2.19, 2.19]}, "guest_Voronoi_volume_A3": 13.4, "largest_move_of_the_host_A": 0.18, "guest_Bader_charge_e": -1.2, "above_the_lowest_eV": 0.33}}], "at_the_boundary": [{"form": "interstitial, 0.7 Å from the plane", "such_places_per_nm2": 3.36, "r²SCAN": {"nearest_site_of_the_clean_cell_A": 1.79, "guest_to_neighbours_A": {"Mo": [2.04, 2.1, 2.1, 2.13, 2.14]}, "guest_Voronoi_volume_A3": 11.8, "largest_move_of_the_host_A": 0.26, "guest_Bader_charge_e": -1.23, "segregation_energy_eV": -2.85}}, {"form": "interstitial, 1.8 Å from the plane", "such_places_per_nm2": 3.36, "r²SCAN": {"nearest_site_of_the_clean_cell_A": 1.31, "guest_to_neighbours_A": {"Mo": [2.07, 2.1, 2.11, 2.15, 2.15]}, "guest_Voronoi_volume_A3": 12.0, "largest_move_of_the_host_A": 0.99, "guest_Bader_charge_e": -1.23, "segregation_energy_eV": -2.82}}, {"form": "in place of Mo, 0.5 Å from the plane (the tightest site)", "such_places_per_nm2": 3.36, "r²SCAN": {"site_without_the_guest": {"neighbours": "10 Mo at a mean 2.74 Å", "Voronoi_volume_A3": 14.9}, "guest_off_that_site_A": 1.25, "guest_to_neighbours_A": {"Mo": [2.05, 2.12, 2.13, 2.22, 2.22]}, "guest_Voronoi_volume_A3": 12.6, "largest_move_of_the_host_A": 0.36, "guest_Bader_charge_e": -1.23, "segregation_energy_eV": -2.47}}, {"form": "interstitial, 0.6 Å from the plane", "such_places_per_nm2": 6.72, "r²SCAN": {"nearest_site_of_the_clean_cell_A": 1.96, "guest_to_neighbours_A": {"Mo": [2.11, 2.13, 2.15, 2.17, 2.2, 2.25]}, "guest_Voronoi_volume_A3": 10.8, "largest_move_of_the_host_A": 0.19, "guest_Bader_charge_e": -1.26, "segregation_energy_eV": -2.47}}, {"form": "interstitial, 0.9 Å from the plane", "such_places_per_nm2": 6.72, "r²SCAN": {"nearest_site_of_the_clean_cell_A": 1.94, "guest_to_neighbours_A": {"Mo": [2.1, 2.14, 2.23, 2.23, 2.26, 2.27]}, "guest_Voronoi_volume_A3": 11.2, "largest_move_of_the_host_A": 0.16, "guest_Bader_charge_e": -1.26, "segregation_energy_eV": -2.44}}, {"form": "in place of Mo, 2.1 Å from the plane", "such_places_per_nm2": 3.36, "r²SCAN": {"site_without_the_guest": {"neighbours": "7 Mo at a mean 2.68 Å", "Voronoi_volume_A3": 16.2}, "guest_off_that_site_A": 0.94, "guest_to_neighbours_A": {"Mo": [2.11, 2.14, 2.15, 2.17, 2.18]}, "guest_Voronoi_volume_A3": 12.7, "largest_move_of_the_host_A": 0.83, "guest_Bader_charge_e": -1.23, "segregation_energy_eV": -2.25}}, {"form": "interstitial, 2.0 Å from the plane", "such_places_per_nm2": 6.72, "r²SCAN": {"nearest_site_of_the_clean_cell_A": 1.37, "guest_to_neighbours_A": {"Mo": [2.1, 2.16, 2.21, 2.22, 2.23, 2.36]}, "guest_Voronoi_volume_A3": 11.4, "largest_move_of_the_host_A": 1.0, "guest_Bader_charge_e": -1.26, "segregation_energy_eV": -2.2}}, {"form": "interstitial, 0.5 Å from the plane", "such_places_per_nm2": 3.36, "r²SCAN": {"nearest_site_of_the_clean_cell_A": 1.75, "guest_to_neighbours_A": {"Mo": [2.0, 2.01, 2.02, 2.13, 2.13]}, "guest_Voronoi_volume_A3": 10.7, "largest_move_of_the_host_A": 0.26, "guest_Bader_charge_e": -1.23, "segregation_energy_eV": -2.1}}, {"form": "interstitial, 0.8 Å from the plane", "such_places_per_nm2": 6.72, "r²SCAN": {"nearest_site_of_the_clean_cell_A": 1.76, "guest_to_neighbours_A": {"Mo": [2.02, 2.04, 2.08, 2.08, 2.1]}, "guest_Voronoi_volume_A3": 11.0, "largest_move_of_the_host_A": 0.41, "guest_Bader_charge_e": -1.26, "segregation_energy_eV": -2.09}}, {"form": "interstitial, 1.5 Å from the plane", "such_places_per_nm2": 6.72, "r²SCAN": {"nearest_site_of_the_clean_cell_A": 1.49, "guest_to_neighbours_A": {"Mo": [2.03, 2.09, 2.11, 2.18, 2.27]}, "guest_Voronoi_volume_A3": 11.7, "largest_move_of_the_host_A": 1.04, "guest_Bader_charge_e": -1.22, "segregation_energy_eV": -1.95}}, {"form": "interstitial, 2.1 Å from the plane", "such_places_per_nm2": 6.72, "r²SCAN": {"nearest_site_of_the_clean_cell_A": 1.37, "guest_to_neighbours_A": {"Mo": [2.03, 2.05, 2.1, 2.17, 2.26, 2.46]}, "guest_Voronoi_volume_A3": 10.7, "largest_move_of_the_host_A": 0.85, "guest_Bader_charge_e": -1.26, "segregation_energy_eV": -1.72}}, {"form": "interstitial, 1.9 Å from the plane", "such_places_per_nm2": 3.36, "r²SCAN": {"nearest_site_of_the_clean_cell_A": 1.43, "guest_to_neighbours_A": {"Mo": [2.04, 2.05, 2.11, 2.19, 2.19]}, "guest_Voronoi_volume_A3": 11.1, "largest_move_of_the_host_A": 0.79, "guest_Bader_charge_e": -1.24, "segregation_energy_eV": -1.71}}, {"form": "interstitial, 1.8 Å from the plane", "such_places_per_nm2": 6.72, "r²SCAN": {"nearest_site_of_the_clean_cell_A": 1.59, "guest_to_neighbours_A": {"Mo": [1.98, 2.02, 2.08, 2.09, 2.1]}, "guest_Voronoi_volume_A3": 10.8, "largest_move_of_the_host_A": 1.08, "guest_Bader_charge_e": -1.26, "segregation_energy_eV": -1.69}}, {"form": "interstitial, 0.3 Å from the plane", "such_places_per_nm2": 6.72, "r²SCAN": {"nearest_site_of_the_clean_cell_A": 1.49, "guest_to_neighbours_A": {"Mo": [1.92, 1.96, 2.08, 2.09]}, "guest_Voronoi_volume_A3": 12.7, "largest_move_of_the_host_A": 0.49, "guest_Bader_charge_e": -1.21, "segregation_energy_eV": -1.67}}, {"form": "interstitial, 0.9 Å from the plane", "such_places_per_nm2": 3.36, "r²SCAN": {"nearest_site_of_the_clean_cell_A": 1.31, "guest_to_neighbours_A": {"Mo": [2.03, 2.06, 2.12, 2.28, 2.28]}, "guest_Voronoi_volume_A3": 12.2, "largest_move_of_the_host_A": 0.78, "guest_Bader_charge_e": -1.24, "segregation_energy_eV": -1.65}}, {"form": "interstitial, 2.6 Å from the plane", "such_places_per_nm2": 6.72, "r²SCAN": {"nearest_site_of_the_clean_cell_A": 1.16, "guest_to_neighbours_A": {"Mo": [2.05, 2.1, 2.11, 2.18, 2.3]}, "guest_Voronoi_volume_A3": 12.3, "largest_move_of_the_host_A": 1.22, "guest_Bader_charge_e": -1.23, "segregation_energy_eV": -1.52}}, {"form": "interstitial, 1.4 Å from the plane", "such_places_per_nm2": 6.72, "r²SCAN": {"nearest_site_of_the_clean_cell_A": 1.52, "guest_to_neighbours_A": {"Mo": [2.01, 2.07, 2.09, 2.13, 2.17]}, "guest_Voronoi_volume_A3": 11.0, "largest_move_of_the_host_A": 0.86, "guest_Bader_charge_e": -1.23, "segregation_energy_eV": -1.34}}], "lowest_form": {"segregation_energy_eV": {"r²SCAN": -2.85, "PBEsol": -2.8, "RPBE": -2.6}, "agreement": "The methods agree on the sign. In r²SCAN, PBEsol and RPBE the boundary binds the guest. They span 0.25 eV, or 9% of the largest."}, "cohesion": {"method": "The cell is parted at the weakest cut that was found for the clean boundary (others may be as weak) by 13 Å of vacuum, with a dipole correction, and relaxed. The change in the work of separation is the guest's energy on the faces less that in its lowest form at the boundary (Rice and Wang's measure), so a positive one strengthens it and a negative one embrittles it. This is ideal brittle parting, with no plasticity, and it matters only as far as the guest gathers there. r²SCAN relaxed 9 of the potential's forms on the faces.", "lab_check": "This sort passed its lab check, of the sign of a guest's effect on cohesion in metals. Most of those measurements are loose, and the size of the change is unchecked.", "with_the_guest_in_its_lowest_form_on_or_just_under_either_face": {"form": "added, 0.7 Å beyond the outermost plane of a face", "r²SCAN": {"guest_to_neighbours_A": {"Mo": [2.0, 2.04, 2.08]}, "largest_move_of_the_host_A": 0.18, "guest_Bader_charge_e": -1.14, "change_in_work_function_eV": 0.08, "segregation_energy_eV": -3.98}, "change_in_work_of_separation_eV_per_guest": {"r²SCAN": -1.13, "PBEsol": -1.13, "RPBE": -1.34}, "at_this_coverage": {"r²SCAN": {"J_m2": -0.2, "percent_of_the_clean_work": -4.7}}, "agreement": "The methods agree on the sign. In r²SCAN, PBEsol and RPBE it lowers the work of separation of the boundary. They span 0.21 eV, or 16% of the largest."}, "with_the_guest_left_where_that_cut_finds_it": {"form": "added, 1.0 Å beyond the outermost plane of a face", "r²SCAN": {"guest_to_neighbours_A": {"Mo": [2.01, 2.13, 2.13]}, "largest_move_of_the_host_A": 0.35, "guest_Bader_charge_e": -1.14, "change_in_work_function_eV": 0.17, "segregation_energy_eV": -3.8}, "change_in_work_of_separation_eV_per_guest": {"r²SCAN": -0.94, "PBEsol": -0.94, "RPBE": -1.17}, "at_this_coverage": {"r²SCAN": {"J_m2": -0.17, "percent_of_the_clean_work": -3.9}}, "agreement": "The methods agree on the sign. In r²SCAN, PBEsol and RPBE it lowers the work of this parting, which isn't the easiest. They span 0.23 eV, or 20% of the largest."}}, "structure": {"about": "The lowest form at the boundary, relaxed in r²SCAN, in Å, from the guest outwards. The boundary is normal to z.", "cell": [[6.684, 6.684, 0.0], [-6.684, 6.684, 0.0], [0.0, 0.0, 25.712]], "atoms": "O 0.00 0.00 0.00; Mo 0.00 1.98 -0.49; Mo 0.00 -0.93 1.88; Mo 0.00 -0.45 -2.05; Mo -2.13 0.17 -0.05; Mo 2.13 0.17 -0.05; Mo 2.26 -1.95 -1.53; Mo -2.26 -1.95 -1.53; Mo 2.26 0.49 2.54; Mo -2.27 0.49 2.54; Mo 0.00 -3.34 -1.11; Mo -2.23 1.08 -2.56; Mo 2.23 1.07 -2.56; Mo 2.23 -2.48 1.28; Mo -2.23 -2.48 1.28; Mo 0.00 2.01 3.00; Mo -2.21 2.72 1.24; Mo 2.21 2.72 1.24; Mo 0.00 2.55 -3.09; Mo 0.00 -3.97 1.23; Mo -2.23 3.38 -1.09; Mo 2.24 3.38 -1.09; Mo 0.00 4.26 1.27; Mo 0.00 -2.64 -3.62; Mo 0.00 -0.20 4.53; Mo 0.00 0.33 -4.66; Mo -4.42 1.70 -0.35; Mo 4.42 1.70 -0.35; Mo 0.00 -3.14 3.57; Mo -2.23 -1.16 -4.14; Mo 2.23 -1.16 -4.14; Mo 4.45 -0.91 1.67; Mo -4.46 -0.91 1.67; Mo -4.43 -0.40 -1.97; Mo 4.43 -0.40 -1.97; Mo 2.25 -1.69 3.99; Mo -2.25 -1.69 3.99; Mo 0.00 4.85 -1.53; Mo 2.22 3.56 3.56; Mo -2.23 3.56 3.56; Mo -2.23 -4.14 -3.07; Mo 2.23 -4.15 -3.07; Mo 2.23 1.28 5.10; Mo -2.23 1.28 5.10; Mo 4.46 2.00 3.01; Mo -4.46 2.00 3.01; Mo -2.22 4.05 -3.62; Mo 2.22 4.05 -3.62; Mo -2.23 1.82 -5.18; Mo 2.23 1.82 -5.18; Mo 0.00 -5.59 -2.55; Mo 0.00 2.77 5.60; Mo 4.46 -0.20 4.54; Mo -4.46 -0.20 4.54; Mo 0.00 -6.40 -0.06; Mo 0.00 5.01 3.98; Mo -4.45 0.33 -4.65; Mo 4.45 0.33 -4.65; Mo 0.00 -1.90 -6.23; Mo 0.00 -2.41 6.12; Mo 0.00 3.32 -5.71; Mo 0.00 -6.21 2.52; Mo 0.00 5.53 -4.13; Mo 2.23 -3.38 -5.71; Mo -2.23 -3.38 -5.71; Mo 2.23 -0.93 6.65; Mo -2.23 -0.93 6.65; Mo 0.00 -4.87 -5.17; Mo 2.23 -0.41 -6.76; Mo -2.23 -0.41 -6.76; Mo 2.23 -3.91 5.61; Mo -2.23 -3.91 5.61; Mo 0.00 0.55 7.17; Mo 0.00 1.08 -7.27; Mo 0.00 -5.41 5.10; Mo 2.22 4.27 6.12; Mo -2.22 4.27 6.12; Mo 4.46 -1.89 -6.23; Mo -4.46 -1.89 -6.23; Mo 2.23 2.05 7.70; Mo -2.23 2.05 7.70; Mo 4.45 0.55 7.17; Mo -4.46 0.55 7.17; Mo 2.23 2.59 -7.78; Mo -2.23 2.59 -7.78; Mo -4.45 1.08 -7.27; Mo 4.45 1.08 -7.27; Mo 0.00 5.75 6.65; Mo 0.00 -4.10 -7.78; Mo 0.00 -1.66 8.74; Mo 0.00 3.53 8.23; Mo 0.00 -1.15 -8.90; Mo 0.00 -4.64 7.70; Mo 2.23 -2.63 -8.34; Mo -2.23 -2.63 -8.34; Mo 2.23 -3.15 8.22; Mo -2.23 -3.15 8.22; Mo 0.00 6.28 -6.76; Mo 0.00 4.06 -8.34; Mo 2.23 -0.18 9.26; Mo -2.23 -0.18 9.26; Mo -2.23 0.30 -9.30; Mo 2.23 0.30 -9.30; Mo 0.00 1.32 9.80; Mo 4.46 -1.66 8.74; Mo -4.46 -1.66 8.74; Mo -4.46 -1.15 -8.89; Mo 4.46 -1.15 -8.89; Mo 0.00 1.86 -9.87; Mo 4.46 1.32 9.80; Mo -4.46 1.32 9.80; Mo 0.00 -3.31 -10.36; Mo 2.23 2.79 10.31; Mo -2.23 2.79 10.31; Mo -4.46 1.86 -9.87; Mo 4.46 1.86 -9.87; Mo 0.00 -3.89 10.31; Mo -2.23 3.37 -10.36; Mo 2.23 3.37 -10.36; Mo 0.00 -6.38 -9.30; Mo 0.00 6.50 9.26; Mo 2.23 -2.41 10.88; Mo -2.23 -2.41 10.88; Mo 0.00 -0.92 11.36; Mo -2.23 -1.90 -11.17; Mo 2.23 -1.90 -11.17; Mo 0.00 -0.39 -11.59; Mo 0.00 4.28 10.88; Mo -2.23 1.12 -11.61; Mo 2.23 1.12 -11.61; Mo -2.23 0.50 11.77; Mo 2.23 0.51 11.77; Mo 0.00 4.78 -11.17; Mo 4.45 -0.92 11.36; Mo -4.46 -0.92 11.36; Mo -4.46 -0.39 -11.59; Mo 4.46 -0.39 -11.59; Mo 0.00 2.12 12.48; Mo 0.00 -5.56 -11.61; Mo 0.00 -3.09 12.78; Mo 0.00 -6.18 11.77; Mo -4.46 2.12 12.48; Mo 4.46 2.12 12.48; Mo -2.23 3.60 12.78; Mo 2.23 3.60 12.78"}, "run_times": ["relaxations with the learned potential PET-MAD, which propose the guest's sites, 3 runs (128 to 144 atoms): 91 to 533 s each on 16 vCPUs (AMD EPYC, Intel Xeon).", "r²SCAN relaxation, 5 runs (128 to 129 atoms): 162 to 527 s each on 8 vCPUs (AMD EPYC).", "r²SCAN single point, with a search for lower electronic states, in the DFT code, 19 runs (128 to 145 atoms): 36 to 90 s each on one H200.", "PBEsol stresses of the perfect crystal, for its lattice, in the DFT code (1 atoms): 5 s on 16 vCPUs (AMD EPYC).", "PBEsol single point, with a search for lower electronic states, in the DFT code (129 atoms): 242 s on 16 vCPUs (AMD EPYC).", "PBEsol single point, with a search for lower electronic states, in the DFT code, 6 runs (128 to 145 atoms): 27 to 47 s each on one H200.", "RPBE stresses of the perfect crystal, for its lattice, in the DFT code (1 atoms): 4 s on 16 vCPUs (AMD EPYC).", "RPBE single point, with a search for lower electronic states, in the DFT code (129 atoms): 234 s on 16 vCPUs (AMD EPYC).", "RPBE single point, with a search for lower electronic states, in the DFT code, 6 runs (128 to 145 atoms): 29 to 45 s each on one H200.", "r²SCAN relaxation, 42 runs (144 to 145 atoms): 13 to 28 s each on one H200.", "r²SCAN single point, with a search for lower electronic states, in the DFT code, 6 runs (144 to 145 atoms): 1,441 to 1,811 s each on 16 vCPUs (AMD EPYC)."]}